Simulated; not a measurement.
{"material": "Pa-3 PtAs₂(110) on Pm-3m Ca₃PN(110)", "family": "junctions of semiconductors and insulators", "design": {"substrate": "Ca3PN", "film": "PtAs2", "fit": 1}, "method": "One abrupt interface between two stoichiometric slabs in vacuum, at 0 K, with the film strained to the substrate. Indices are on the axes of each space group's standard setting. Each crystal was relaxed beforehand in r²SCAN+rVV10 in VASP. The learned potential PET-MAD ranked its faces and endings, and with D3 chose the arrangement, and but for magnetic metals and some other magnets set the film's thinning and inner displacements and each slab's far face, which DFT holds as they are. r²SCAN+rVV10 in our DFT code (PAW, 480 eV, dipole correction) relaxed up to 6 Å on each side of the interface, and the same atoms of each slab alone, for up to three pairs of endings. The values are those of the pair with the highest work of separation less the cost of its two cuts, which is the potential's less what the bare slabs gain in DFT. Band edges are those of the unstrained bulk crystals in HSE06, plus any spin–orbit shift, lined up by the atoms' potentials in each slab's middle, and followed to the interface along any field there. The spin–orbit shifts of PtAs₂ are from r²SCAN in VASP.", "check_against_measurements": {"summary": "The valence offsets were compared with published measurements on 103 pairs, whatever face was measured, and the conduction offsets on 40, many of them derived from measured gaps. They were 0.91 and 0.93 eV off (root mean square). Half of the valence offsets were within 0.38 eV, but 19 missed by over 1 eV, and the worst by 3.9 eV. Sorted afterwards, those with a face that is said to be made neutral by a partly filled plane, or with a warning of a field, did no better than predicting no change, and those with a gap of over 6 eV were about 1.2 eV off. The work and the dipole are unchecked. About a fifth of the library was added after this comparison: most of its magnets, ordered alloys and semimetals, every crystal of over 24 atoms, and those with Pr, Nd or a noble gas.", "properties": {"valence offset": {"bar": "missed, with a mean error in a change of 0.92 eV, against a bar of 0.35 and 1.76 for predicting no change", "least_change_taken_as_resolved": "0.95 eV"}, "conduction offset": {"bar": "missed, with a mean error in a change of 0.70 eV, against a bar of 0.35 and 1.42 for predicting no change", "least_change_taken_as_resolved": "0.95 eV"}}}, "warnings": ["Nothing tests how far the two crystals would react in time, or whether this interface could be grown. Other faces, endings or oxygen contents can give very different values."], "caution": "Some of these results are doubtful; see the notes after them.", "substrate": {"formula": "Ca3PN", "space_group": "Pm-3m", "lattice_lengths_A": [4.697, 4.697, 4.697], "face": "(110)", "cells_in_the_ending": 1, "outer_planes_before_relaxing": "Ca, CaPN at 1.7 Å (the cut goes through a plane of Ca₂, and leaves it partly filled, with Ca)", "on_the_relaxed_bare_face": "each element's outermost atom lies at a depth of 0.0 Å for Ca, 1.0 Å for N and 1.3 Å for P", "hse06_gap_eV": 1.62, "r2scan_rvv10_gap_without_spin_orbit_coupling_eV": 1.11, "spin_orbit_coupling_included": false, "bare_ionisation_energy_eV": 2.2, "bare_electron_affinity_eV": 0.59}, "film": {"formula": "PtAs2", "space_group": "Pa-3", "lattice_lengths_A": [5.996, 5.996, 5.996], "face": "(110)", "cells_in_the_ending": 1, "outer_planes_before_relaxing": "As, Pt₂As₂ at 1.0 Å, As₂ at 2.0 Å (the cut goes through a plane of As₂, and leaves it partly filled, with As)", "on_the_relaxed_bare_face": "each element's outermost atom lies at a depth of 0.0 Å for As and 1.2 Å for Pt", "note": "The lattice lengths are the unstrained crystal's, and the bare levels the strained film's.", "hse06_gap_eV": 0.64, "r2scan_rvv10_gap_without_spin_orbit_coupling_eV": 0.44, "spin_orbit_coupling_included": true, "bare_ionisation_energy_eV": 5.24, "bare_electron_affinity_eV": 4.6}, "fit": "2 cells of PtAs₂(110) on 3 of Ca₃PN(110), with [1-10] along [1-11], in 93.6 Å² and 237 atoms; the film is strained by −4.0% and −4.0% in the plane and +3.5% along its normal", "values": {"valence_offset_eV": -0.22, "conduction_offset_eV": -1.2, "work_of_separation_J_per_m2": 1.29, "shortest_distance_across_A": 1.8, "interface_dipole_eV": 2.82, "alignment": "staggered (type II), with the lower conduction edge in PtAs₂ and the higher valence edge in Ca₃PN"}, "standard_errors": {"valence_offset_eV": 0.2, "conduction_offset_eV": 0.2, "interface_dipole_eV": 0.2}, "definitions": {"valence_offset_eV": "The film's valence edge less the substrate's.", "conduction_offset_eV": "The film's conduction edge less the substrate's.", "work_of_separation_J_per_m2": "The energy to part the interface into two relaxed slabs, with the film still strained.", "shortest_distance_across_A": "The shortest distance between an atom of the substrate and one of the film.", "interface_dipole_eV": "How far joining raises the film's levels against the substrate's, from where a common vacuum level puts them.", "standard_errors": "Rough allowances for tied endings, a field in a slab, charge in r²SCAN's bands or a semimetal's gap on the k-mesh. They aren't statistical, and leave out the method's own error."}, "search": ["the learned potential PET-MAD, with D3's dispersion, relaxed 32 placings, and has a work of separation of 1.50 J/m² for this one", "Ca₃PN ends, before relaxing and in one cell of its face, in Ca, CaPN at 1.7 Å (the cut goes through a plane of Ca₂, and leaves it partly filled, with Ca)", "PtAs₂ ends, before relaxing and in one cell of its face, in As, Pt₂As₂ at 1.0 Å, As₂ at 2.0 Å (the cut goes through a plane of As₂, and leaves it partly filled, with As)"], "other_endings": [], "bonding": "shortest distance across 1.80 Å (As–N, the film's atom first); contacts within 1.17 times their covalent radii and 0.7 Å of both atoms' shortest: As–N 1.1 per nm² at 1.80 Å, As–P 1.1 per nm² at 2.28 Å, Pt–Ca 5.3 per nm² at 2.85–3.43 Å, As–Ca 11.7 per nm² at 2.90–3.44 Å", "structure": {"cell_A": [[4.697, 6.643, 0.0], [-9.395, 6.643, 0.0], [0.0, 0.0, 60.48]], "symbols": "Ca Ca P N Ca Ca Ca P N Ca Ca Ca P N Ca Ca Ca P N Ca Ca Ca P N Ca Ca Ca P N Ca Ca Ca P N Ca Ca Ca P N Ca Ca Ca P N Ca Ca Ca P N Ca Ca Ca P N Ca Ca Ca P N Ca Ca Ca P N Ca Ca Ca P N Ca Ca Ca P N Ca Ca Ca P N Ca Ca Ca P N Ca Ca Ca P N Ca Ca Ca P N Ca Ca Ca P N Ca Ca Ca P N Ca As Pt Pt As As As As Pt Pt As As As As Pt Pt As As As As Pt Pt As As As As Pt Pt As As As As Pt Pt As As As As Pt Pt As As As As Pt Pt As As As As Pt Pt As As As As Pt Pt As As As As Pt Pt As As As As Pt Pt As As As As Pt Pt As As As As Pt Pt As As As As Pt Pt As As As As Pt Pt As As As As Pt Pt As As As As Pt Pt As As As As Pt Pt As As As As Pt Pt As As As As Pt Pt As As As As Pt Pt As As As", "substrate_atoms": 105, "positions_from_the_learned_potential_A": [[-7.05, 5.43, 6.52], [-4.7, 9.73, 7.56], [-4.7, 6.52, 7.87], [-2.35, 10.11, 7.59], [-2.35, 8.06, 9.05], [-2.35, 11.34, 9.55], [-4.7, 6.69, 10.95], [-4.7, 9.92, 11.01], [-2.35, 6.62, 10.94], [-7.05, 4.98, 12.6], [-2.35, 8.3, 12.6], [-4.7, 9.96, 14.26], [-4.7, 6.64, 14.26], [-2.35, 9.96, 14.26], [-2.35, 8.3, 15.92], [-7.05, 4.98, 15.92], [-4.7, 6.64, 17.58], [-4.7, 9.96, 17.58], [-2.35, 6.64, 17.58], [-7.05, 4.98, 19.24], [-2.35, 8.3, 19.24], [-4.7, 9.96, 20.9], [-4.7, 6.64, 20.9], [-2.35, 9.96, 20.9], [-2.35, 8.3, 22.56], [-7.05, 4.98, 22.56], [-4.71, 6.86, 24.06], [-4.7, 9.99, 23.98], [-2.39, 6.62, 24.24], [-2.36, 11.43, 25.73], [-2.21, 8.13, 26.14], [-4.42, 9.72, 28.26], [-5.01, 6.84, 26.9], [-2.19, 10.21, 27.69], [-6.96, 5.84, 28.78], [2.34, 5.43, 6.52], [-0.0, 3.08, 7.56], [-4.7, 13.17, 7.87], [2.34, 3.47, 7.59], [-7.05, 8.06, 9.05], [2.35, 4.7, 9.55], [-0.0, 0.04, 10.95], [-0.01, 3.27, 11.01], [-7.05, 6.62, 10.94], [2.35, 4.98, 12.6], [-7.05, 8.3, 12.6], [0.0, 3.32, 14.26], [0.0, 0.0, 14.26], [2.35, 3.32, 14.26], [-7.05, 8.3, 15.92], [2.35, 4.98, 15.92], [0.0, 0.0, 17.58], [0.0, 3.32, 17.58], [-7.05, 6.64, 17.58], [2.35, 4.98, 19.24], [-7.05, 8.3, 19.24], [0.0, 3.32, 20.9], [0.0, 0.0, 20.9], [2.35, 3.32, 20.9], [-7.05, 8.3, 22.56], [2.35, 4.98, 22.56], [0.0, 0.1, 24.14], [0.1, 3.25, 24.05], [-7.03, 6.66, 24.19], [2.73, 4.85, 25.78], [-7.16, 8.22, 25.96], [-0.15, 3.34, 27.09], [-4.69, 13.23, 27.08], [2.45, 3.48, 27.76], [2.31, 5.68, 28.86], [-2.35, 5.43, 6.52], [-0.0, 9.73, 7.56], [-0.01, 6.52, 7.87], [-2.35, 3.47, 7.59], [2.35, 8.06, 9.05], [-2.35, 4.7, 9.55], [-0.0, 6.69, 10.95], [-0.01, 9.92, 11.01], [2.35, 6.62, 10.94], [-2.35, 4.98, 12.6], [-2.35, 1.66, 12.6], [0.0, 9.96, 14.26], [0.0, 6.64, 14.26], [-2.35, 3.32, 14.26], [-2.35, 1.66, 15.92], [-2.35, 4.98, 15.92], [0.0, 6.64, 17.58], [-4.7, 3.32, 17.58], [2.35, 6.64, 17.58], [-2.35, 4.98, 19.24], [-2.35, 1.66, 19.24], [-4.7, 3.32, 20.9], [0.0, 6.64, 20.9], [-2.35, 3.32, 20.9], [-2.35, 1.66, 22.56], [-2.35, 4.98, 22.56], [-0.02, 6.4, 24.29], [-0.04, 9.95, 23.99], [2.35, 6.6, 24.18], [-2.95, 4.88, 25.88], [2.17, 8.1, 26.04], [-0.01, 9.42, 28.28], [0.06, 6.36, 27.17], [-2.43, 3.34, 27.46], [-1.83, 4.75, 29.16], [-7.87, 5.99, 53.96], [0.55, 3.96, 52.73], [2.9, 7.65, 52.75], [-6.48, 10.19, 53.06], [-6.55, 7.75, 52.77], [-4.69, 12.82, 52.01], [-3.5, 9.47, 51.88], [-7.7, 7.38, 50.57], [-5.34, 10.7, 50.8], [-6.44, 5.32, 50.56], [0.47, 2.81, 50.65], [2.24, 5.36, 49.78], [-5.96, 8.7, 49.49], [2.87, 7.36, 48.46], [0.55, 4.09, 48.49], [-8.83, 6.87, 48.46], [-4.24, 11.16, 48.51], [-7.04, 9.43, 47.48], [-5.86, 6.1, 47.29], [-5.33, 10.71, 46.29], [-7.68, 7.39, 46.29], [-4.08, 8.61, 46.28], [2.81, 6.18, 46.3], [-0.1, 2.04, 45.29], [-3.63, 12.0, 45.1], [0.54, 4.07, 44.09], [2.88, 7.39, 44.1], [-6.45, 10.23, 44.1], [-6.56, 7.87, 44.09], [-4.69, 12.75, 43.09], [-3.52, 9.42, 42.9], [-7.68, 7.39, 41.9], [-5.33, 10.71, 41.9], [-6.43, 5.29, 41.89], [0.46, 2.85, 41.91], [2.25, 5.36, 40.9], [-5.98, 8.68, 40.71], [2.89, 7.39, 39.7], [0.54, 4.07, 39.71], [-8.8, 6.9, 39.71], [-4.22, 11.2, 39.7], [-7.04, 9.43, 38.7], [-5.86, 6.1, 38.51], [-5.33, 10.71, 37.51], [-7.68, 7.39, 37.51], [-4.08, 8.61, 37.5], [2.81, 6.18, 37.52], [-0.1, 2.04, 36.51], [-3.63, 12.0, 36.32], [0.56, 4.08, 35.34], [2.89, 7.39, 35.33], [-6.44, 10.23, 35.3], [-6.56, 7.88, 35.29], [-4.7, 12.75, 34.3], [-3.52, 9.4, 34.07], [-7.69, 7.41, 33.09], [-5.34, 10.68, 33.07], [-6.44, 5.32, 33.1], [0.48, 2.88, 33.17], [2.24, 5.33, 32.03], [-6.0, 8.66, 31.65], [2.88, 7.47, 31.14], [0.6, 3.92, 30.9], [-8.86, 6.98, 30.91], [-4.23, 11.21, 30.86], [-7.5, 9.21, 29.28], [-3.17, 2.67, 53.96], [-4.14, 7.28, 52.73], [-1.8, 10.98, 52.75], [-1.78, 6.87, 53.06], [-1.86, 4.42, 52.77], [0.01, 9.5, 52.01], [1.2, 6.15, 51.88], [-3.0, 4.06, 50.57], [-0.64, 7.38, 50.8], [-1.74, 2.0, 50.56], [-4.23, 6.13, 50.65], [-2.45, 8.69, 49.78], [-1.26, 5.38, 49.49], [-1.82, 10.69, 48.46], [-4.15, 7.41, 48.49], [-4.14, 3.55, 48.46], [0.46, 7.84, 48.51], [-2.34, 6.11, 47.48], [-1.17, 2.78, 47.29], [-0.64, 7.39, 46.29], [-2.98, 4.07, 46.29], [0.62, 5.29, 46.28], [-1.89, 9.5, 46.3], [-4.8, 5.36, 45.29], [1.07, 8.68, 45.1], [-4.16, 7.39, 44.09], [-1.81, 10.72, 44.1], [-1.75, 6.9, 44.1], [-1.87, 4.55, 44.09], [0.01, 9.43, 43.09], [1.18, 6.1, 42.9], [-2.99, 4.07, 41.9], [-0.64, 7.39, 41.9], [-1.73, 1.96, 41.89], [-4.24, 6.18, 41.91], [-2.45, 8.68, 40.9], [-1.28, 5.36, 40.71], [-1.81, 10.71, 39.7], [-4.16, 7.39, 39.71], [-4.1, 3.58, 39.71], [0.48, 7.87, 39.7], [-2.34, 6.11, 38.7], [-1.17, 2.78, 38.51], [-0.64, 7.39, 37.51], [-2.98, 4.07, 37.51], [0.62, 5.29, 37.5], [-1.89, 9.5, 37.52], [-4.8, 5.36, 36.51], [1.07, 8.68, 36.32], [-4.16, 7.4, 35.34], [-1.83, 10.71, 35.31], [-1.76, 6.93, 35.34], [-1.84, 4.58, 35.34], [-0.0, 9.44, 34.32], [1.2, 6.1, 34.1], [-2.98, 4.12, 33.2], [-0.62, 7.38, 33.14], [-1.72, 2.07, 33.21], [-4.25, 6.2, 33.19], [-2.46, 8.57, 32.04], [-1.25, 5.34, 31.89], [-1.81, 10.69, 31.05], [-4.16, 7.21, 30.98], [-4.08, 3.69, 30.99], [0.47, 7.9, 30.91], [-3.61, 6.88, 28.66]], "relaxed_positions_A": [[-7.05, 5.43, 6.52], [-4.7, 9.73, 7.56], [-4.7, 6.52, 7.87], [-2.35, 10.11, 7.59], [-2.35, 8.06, 9.05], [-2.35, 11.34, 9.55], [-4.7, 6.69, 10.95], [-4.7, 9.92, 11.01], [-2.35, 6.62, 10.94], [-7.05, 4.98, 12.6], [-2.35, 8.3, 12.6], [-4.7, 9.96, 14.26], [-4.7, 6.64, 14.26], [-2.35, 9.96, 14.26], [-2.35, 8.3, 15.92], [-7.05, 4.98, 15.92], [-4.7, 6.64, 17.58], [-4.7, 9.96, 17.58], [-2.35, 6.64, 17.58], [-7.05, 4.98, 19.24], [-2.35, 8.3, 19.24], [-4.7, 9.96, 20.9], [-4.7, 6.64, 20.9], [-2.35, 9.96, 20.9], [-2.35, 8.3, 22.56], [-7.05, 4.98, 22.56], [-4.66, 6.71, 24.09], [-4.73, 9.9, 24.24], [-2.35, 6.64, 24.21], [-2.15, 11.36, 25.67], [-2.36, 8.14, 26.12], [-4.52, 10.35, 27.96], [-4.67, 6.34, 27.02], [-2.2, 10.36, 27.68], [-6.83, 5.83, 28.76], [2.34, 5.43, 6.52], [-0.0, 3.08, 7.56], [-4.7, 13.17, 7.87], [2.34, 3.47, 7.59], [-7.05, 8.06, 9.05], [2.35, 4.7, 9.55], [-0.0, 0.04, 10.95], [-0.01, 3.27, 11.01], [-7.05, 6.62, 10.94], [2.35, 4.98, 12.6], [-7.05, 8.3, 12.6], [0.0, 3.32, 14.26], [0.0, 0.0, 14.26], [2.35, 3.32, 14.26], [-7.05, 8.3, 15.92], [2.35, 4.98, 15.92], [0.0, 0.0, 17.58], [0.0, 3.32, 17.58], [-7.05, 6.64, 17.58], [2.35, 4.98, 19.24], [-7.05, 8.3, 19.24], [0.0, 3.32, 20.9], [0.0, 0.0, 20.9], [2.35, 3.32, 20.9], [-7.05, 8.3, 22.56], [2.35, 4.98, 22.56], [-0.02, -0.01, 24.32], [0.05, 3.26, 24.14], [-7.02, 6.63, 24.27], [2.16, 4.86, 25.78], [-6.97, 8.18, 25.99], [-0.33, 2.65, 28.06], [-4.83, 13.17, 27.26], [2.37, 3.25, 28.08], [2.06, 5.89, 28.92], [-2.35, 5.43, 6.52], [-0.0, 9.73, 7.56], [-0.01, 6.52, 7.87], [-2.35, 3.47, 7.59], [2.35, 8.06, 9.05], [-2.35, 4.7, 9.55], [-0.0, 6.69, 10.95], [-0.01, 9.92, 11.01], [2.35, 6.62, 10.94], [-2.35, 4.98, 12.6], [-2.35, 1.66, 12.6], [0.0, 9.96, 14.26], [0.0, 6.64, 14.26], [-2.35, 3.32, 14.26], [-2.35, 1.66, 15.92], [-2.35, 4.98, 15.92], [0.0, 6.64, 17.58], [-4.7, 3.32, 17.58], [2.35, 6.64, 17.58], [-2.35, 4.98, 19.24], [-2.35, 1.66, 19.24], [-4.7, 3.32, 20.9], [0.0, 6.64, 20.9], [-2.35, 3.32, 20.9], [-2.35, 1.66, 22.56], [-2.35, 4.98, 22.56], [-0.03, 6.67, 24.14], [0.03, 9.93, 24.03], [2.32, 6.58, 24.24], [-2.28, 4.76, 25.75], [2.14, 8.19, 25.98], [-0.01, 9.53, 28.21], [-0.06, 6.49, 27.13], [-2.43, 3.33, 27.59], [-2.15, 5.21, 28.96], [-7.91, 6.26, 53.96], [0.51, 4.23, 52.74], [2.85, 7.93, 52.76], [-6.52, 10.46, 53.07], [-6.6, 8.02, 52.78], [-4.74, 13.09, 52.02], [-3.55, 9.74, 51.89], [-7.74, 7.65, 50.58], [-5.39, 10.97, 50.8], [-6.49, 5.59, 50.57], [0.43, 3.08, 50.65], [2.2, 5.64, 49.79], [-6.01, 8.97, 49.5], [2.83, 7.64, 48.47], [0.5, 4.36, 48.5], [-8.88, 7.14, 48.47], [-4.28, 11.43, 48.51], [-7.08, 9.7, 47.49], [-5.91, 6.37, 47.3], [-5.38, 10.98, 46.3], [-7.73, 7.66, 46.3], [-4.13, 8.88, 46.29], [2.76, 6.45, 46.31], [-0.15, 2.31, 45.3], [-3.68, 12.27, 45.11], [0.49, 4.34, 44.1], [2.84, 7.67, 44.1], [-6.5, 10.5, 44.11], [-6.61, 8.14, 44.1], [-4.74, 13.02, 43.1], [-3.56, 9.69, 42.91], [-7.73, 7.66, 41.91], [-5.38, 10.99, 41.91], [-6.47, 5.56, 41.9], [0.41, 3.13, 41.92], [2.2, 5.63, 40.91], [-6.03, 8.95, 40.72], [2.84, 7.66, 39.71], [0.49, 4.34, 39.71], [-8.85, 7.18, 39.72], [-4.26, 11.47, 39.71], [-7.08, 9.7, 38.71], [-5.91, 6.37, 38.52], [-5.38, 10.98, 37.52], [-7.73, 7.66, 37.52], [-4.13, 8.88, 37.51], [2.76, 6.45, 37.53], [-0.15, 2.31, 36.52], [-3.68, 12.27, 36.33], [0.52, 4.36, 35.35], [2.84, 7.66, 35.33], [-6.48, 10.52, 35.31], [-6.6, 8.16, 35.32], [-4.74, 13.03, 34.3], [-3.54, 9.67, 34.06], [-7.73, 7.71, 33.11], [-5.34, 10.99, 33.06], [-6.48, 5.62, 33.15], [0.42, 3.17, 33.2], [2.22, 5.61, 32.03], [-5.99, 8.88, 31.8], [2.9, 7.79, 31.11], [0.4, 4.27, 30.99], [-8.83, 7.29, 30.89], [-4.21, 11.46, 30.84], [-7.42, 9.5, 29.79], [-3.22, 2.94, 53.96], [-4.19, 7.55, 52.74], [-1.85, 11.25, 52.76], [-1.82, 7.14, 53.07], [-1.9, 4.7, 52.78], [-0.04, 9.77, 52.02], [1.15, 6.42, 51.89], [-3.05, 4.33, 50.58], [-0.69, 7.65, 50.8], [-1.79, 2.27, 50.57], [-4.27, 6.4, 50.65], [-2.5, 8.96, 49.79], [-1.31, 5.65, 49.5], [-1.87, 10.96, 48.47], [-4.19, 7.68, 48.5], [-4.18, 3.82, 48.47], [0.42, 8.11, 48.51], [-2.39, 6.38, 47.49], [-1.21, 3.05, 47.3], [-0.68, 7.66, 46.3], [-3.03, 4.34, 46.3], [0.57, 5.56, 46.29], [-1.93, 9.77, 46.31], [-4.84, 5.63, 45.3], [1.02, 8.95, 45.11], [-4.2, 7.66, 44.1], [-1.86, 10.99, 44.1], [-1.8, 7.18, 44.11], [-1.91, 4.82, 44.1], [-0.04, 9.7, 43.1], [1.14, 6.37, 42.91], [-3.03, 4.34, 41.91], [-0.68, 7.66, 41.91], [-1.78, 2.24, 41.9], [-4.28, 6.45, 41.92], [-2.5, 8.95, 40.91], [-1.33, 5.63, 40.72], [-1.85, 10.98, 39.71], [-4.21, 7.67, 39.71], [-4.15, 3.85, 39.72], [0.44, 8.14, 39.71], [-2.39, 6.38, 38.71], [-1.21, 3.05, 38.52], [-0.68, 7.66, 37.52], [-3.03, 4.34, 37.52], [0.57, 5.56, 37.51], [-1.93, 9.77, 37.53], [-4.84, 5.63, 36.52], [1.02, 8.95, 36.33], [-4.2, 7.68, 35.36], [-1.87, 10.98, 35.32], [-1.79, 7.2, 35.34], [-1.88, 4.84, 35.36], [-0.06, 9.7, 34.33], [1.15, 6.37, 34.1], [-3.04, 4.39, 33.22], [-0.67, 7.65, 33.13], [-1.78, 2.34, 33.21], [-4.28, 6.45, 33.25], [-2.5, 8.79, 32.0], [-1.39, 5.63, 31.85], [-1.81, 10.95, 31.15], [-4.27, 7.41, 31.02], [-4.11, 3.97, 30.99], [0.51, 8.18, 30.97], [-3.83, 7.63, 28.7]], "largest_force_eV_per_A": 0.072}, "notes_on_the_results": {"warnings": ["Ca₃PN's bare levels, and so the dipole, are those of its partly filled plane, and may be far from a real surface's. So may the line-up, where the crystals hardly bond.", "Alone, the slab of PtAs₂ has states deep in its gap, as a face that isn't fully reconstructed does. Its bare levels, the dipole and the work may therefore be far from a real surface's, and so may the line-up where the crystals hardly bond.", "In r²SCAN's narrower gaps the two crystals' bands overlap, so charge that passes between them may make the offsets too small.", "The joined cell has rearranged, moving an atom of As in PtAs₂ by 2.3 Å, and another search could end elsewhere.", "The crystals have begun to react or mix, and the values include that. These atoms have lost at least half of their shortest bonds to their own crystal, and are bonded to the other: 1 As of PtAs₂ (from As to P).", "The comparison with measurements had no search of the whole zone, and took every spin–orbit shift from r²SCAN, so it doesn't test how the edges of PtAs₂ are found here."]}, "run_times": ["structure search with the learned potential PET-MAD and D3 (237 atoms): 550 s on 16 vCPUs (AMD EPYC).", "r²SCAN+rVV10 potentials and edges of a bulk crystal in our DFT code, 2 runs (5 to 12 atoms): 4 to 6 s each on 16 vCPUs (AMD EPYC).", "HSE06 band edges of a bulk crystal in our DFT code, 2 runs (5 to 12 atoms): 7 to 10 s each on 16 vCPUs (AMD EPYC).", "r²SCAN+rVV10 relaxation of a slab in our DFT code, 5 runs (105 to 237 atoms): 146 to 3,955 s each on 16 vCPUs (AMD EPYC).", "r²SCAN+rVV10 single point of a slab in our DFT code (237 atoms): 745 s on 60 vCPUs (AMD EPYC).", "r²SCAN+rVV10 single point of a slab in our DFT code, 2 runs (105 to 132 atoms): 124 to 193 s each on 16 vCPUs (AMD EPYC).", "r²SCAN+rVV10 single point of a slab in our DFT code, with no result as it stopped with an error, 2 runs: 1,045 to 1,089 s each on 16 vCPUs (AMD EPYC).", "HSE06 band edges of Ca₃PN, at listed points and over the zone, in our DFT code (5 atoms): 7 s on 16 vCPUs (AMD EPYC).", "HSE06 band edges of PtAs₂, at listed points and over the zone, in our DFT code (12 atoms): 17 s on 16 vCPUs (AMD EPYC)."]}